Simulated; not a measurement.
{"subject": "Diffusion of Ru along the Σ5 (310)[001] symmetric tilt boundary of Mo (bcc)", "series": ["Solutes and the host's own atoms diffusing along the Σ5 (310)[001] symmetric tilt boundary of Mo (bcc), in which the moving element changes", "Diffusion of Ru along grain boundaries of Mo (bcc), in which the boundary changes", "Diffusion of Ru along the Σ5 (310)[001] symmetric tilt boundary of metals, in which the host changes"], "method": "Plane-wave PAW r²SCAN, at a cutoff of 450 eV, with no spin–orbit coupling, zero-point energy, tunnelling or entropy. The periodic cell has 130 sites and one defect, 9.3 Å from its images. Its size is fixed, as are the atoms at its second boundary, 13.2 Å away. The perfect crystal's cell has 128 sites, and meshes that are about as dense. A learned potential proposed the defect's forms and the hops between them, some of several atoms at once, within about 4.5 Å of the boundary. An optimiser of ours then relaxed on r²SCAN's forces the forms that might be lowest, and the forms and saddles of the lowest routes, aiming at 0.03 eV/Å, on 5 k-points and with a Gaussian smearing of 0.25 eV. Those runs had no spin. Hops in which atoms pass from site to site in a ring round the cell were left out. Each relaxed hop was traced from end to end, in steps that move no atom by more than about 1 Å, so a short one may have no points but its ends and its top. No frequencies were calculated. Each energy is a single point on 26 k-points, with a search for lower electronic states, extrapolated from a smearing of 0.15 eV. There the program solves a few k-points and interpolates to the rest, and the search's trials take a coarser mesh. The other methods are such single points on r²SCAN's deciding structures, on 26 k-points, scaled to their own volume of Mo: PBEsol (360 eV, lengths × 0.9932) and RPBE (360 eV, lengths × 1.008). Lengths, charges and moments are r²SCAN's. A route is a chain of hops that carries Ru on without end, at least partly along the named direction, and its migration barrier is its highest point over that defect's lowest form. A guest and its vacancy or extra atom travel together, within about half the cell's width, so routes on which they part are left out. Each activation energy counts from the lowest state in its own cell, so where the boundary binds the mover it can have a higher one than the crystal and still carry more. An activation energy adds the cost of forming that defect from the lowest state of Ru in the same cell, with the host's atoms taken from or given to the perfect crystal.", "known_errors": "In random cases without a gap, a second search, twice as hard and on another potential, changed the easiest direction's value by 0.03 eV on average (2% of the mean value), and by over 0.1 eV in 4 of 32, and the other direction's by 0.02 eV on average (1% of the mean value), and by over 0.1 eV in 3 of 32. In tests, mostly of metals' grain boundaries, a new search in a cell of about twice the area changed the easiest direction's value by 0.15 eV on average (8% of the mean value), and by over 0.1 eV in 7 of 12, and the other direction's by 0.13 eV on average (6% of the mean value), and by over 0.1 eV in 3 of 11. One ordered boundary or interface at 0 K isn't a real one, which is more disordered and has many routes.", "lab_check": "This sort missed its lab check, of activation energies in metals. Differences between guests in one metal were off by 0.41 eV, or 148% of their measured size. Differences between metals' self-diffusion were off by 0.50 eV, or 54% of their measured size. Most guests' measurements are of the triple product, which includes segregation, and were compared with the route's top over the guest in the perfect crystal. The median of three of our higher-energy boundaries stood for a polycrystal. Each was taken in its easiest direction, though a real polycrystal needs the harder ones too.", "clean_boundary": {"method": "r²SCAN", "crystal": "bcc", "sigma": 5, "disorientation_deg": 36.87, "energy_J_m2": 1.835, "excess_volume_A": 0.24, "work_of_separation_J_m2": 4.91, "roomiest_hole_radius_A": 2.19, "roomiest_hole_radius_in_the_bulk_A": 1.76, "repeat_in_coincidence_cells": 1, "found_by": "A search of 1,734 trials on interatomic potentials, ranked by the learned PET-MAD, varied the grains' slide, the boundary's number of atoms and its repeat, at the crystal's composition. r²SCAN relaxed the lowest candidates, and this is the lowest of those that ended soundly, or the simplest that ties with it."}, "doubts": ["Some of these results are doubtful; see the notes after them."], "in_the_perfect_crystal": [{"defect": "Ru on a site", "searched": {"PET-MAD": {"starts": 5, "forms": 1}, "r²SCAN": {"forms": 1}}, "forms": [{"form": "A", "Ru": {"neighbours_A": {"Mo": [2.74, 2.74, 2.74, 2.74, 2.74, 2.74, 2.74, 2.75, 3.12, 3.12, 3.12, 3.12, 3.12, 3.12]}, "next_atom_beyond_those_A": 4.45, "Voronoi_volume_A3": 15.7, "from_the_nearest_Mo_site_A": 0.0, "Bader_charge_e": -0.86}, "over_the_lowest_form_eV": {"r²SCAN": 0.0}}], "lowest_form_over_the_lowest_state_of_Ru_here_eV": {"r²SCAN": 0.0, "PBEsol": 0.0, "RPBE": 0.0}}, {"defect": "Ru in place of Mo, with one Mo vacancy", "searched": {"PET-MAD": {"starts": 25, "forms": 5, "paths": 10}, "r²SCAN": {"forms": 2, "paths": 2, "further_tops_looked_at": 1}}, "forms": [{"form": "A", "Ru": {"neighbours_A": {"Mo": [2.69, 2.71, 2.72, 2.72, 2.73, 2.73, 2.73, 3.11, 3.12, 3.12, 3.13, 3.13, 3.13]}, "next_atom_beyond_those_A": 4.44, "Voronoi_volume_A3": 17.0, "from_the_nearest_Mo_site_A": 0.01, "Bader_charge_e": -0.82}, "emptiest_Mo_site_before_it_was_emptied": {"neighbours_A": {"Mo": [2.73, 2.73, 2.73, 2.73, 2.73, 2.73, 2.73, 2.73, 3.15, 3.15, 3.15, 3.15, 3.15, 3.15]}, "next_atom_beyond_those_A": 4.46, "Voronoi_volume_A3": 15.6}, "nearest_atom_to_that_site_now_A": 2.69, "Ru_to_that_A": 2.74, "over_the_lowest_form_eV": {"r²SCAN": 0.0}}, {"form": "B", "Ru": {"neighbours_A": {"Mo": [2.69, 2.69, 2.7, 2.7, 2.77, 2.77, 2.77, 2.77, 3.12, 3.12, 3.12, 3.12, 3.18]}, "next_atom_beyond_those_A": 4.39, "Voronoi_volume_A3": 15.9, "from_the_nearest_Mo_site_A": 0.05, "Bader_charge_e": -0.93}, "emptiest_Mo_site_before_it_was_emptied": {"neighbours_A": {"Mo": [2.73, 2.73, 2.73, 2.73, 2.73, 2.73, 2.73, 2.73, 3.15, 3.15, 3.15, 3.15, 3.15, 3.15]}, "next_atom_beyond_those_A": 4.46, "Voronoi_volume_A3": 15.6}, "nearest_atom_to_that_site_now_A": 2.7, "Ru_to_that_A": 3.1, "over_the_lowest_form_eV": {"r²SCAN": 0.2}}], "lowest_form_over_the_lowest_state_of_Ru_here_eV": {"r²SCAN": 2.68, "PBEsol": 2.62, "RPBE": 2.41}, "main_hops": [{"hop": 1, "between_forms": ["A", "A"], "atoms_that_move_A": [["Ru", 2.75]], "Ru_at_the_top": {"neighbours_A": {"Mo": [2.65, 2.65, 2.65, 2.65, 2.65, 2.65]}, "next_atom_beyond_those_A": 3.34, "Voronoi_volume_A3": 19.0, "Bader_charge_e": -0.61}, "top_over_its_two_ends_eV": {"r²SCAN": [1.16, 1.16]}, "top_over_the_lowest_form_eV": {"r²SCAN": 1.16}}, {"hop": 2, "between_forms": ["A", "B"], "atoms_that_move_A": [["Mo", 2.67]], "Mo_at_the_top": {"neighbours_A": {"Mo": [2.62, 2.63, 2.68, 2.69, 2.72], "Ru": [2.64]}, "next_atom_beyond_those_A": 3.24, "Voronoi_volume_A3": 19.2, "Bader_charge_e": 0.22}, "top_over_its_two_ends_eV": {"r²SCAN": [1.24, 1.05]}, "top_over_the_lowest_form_eV": {"r²SCAN": 1.24}}], "lowest_route_in_any_direction": {"hops_in_a_repeat": 5, "repeat_A": 2.74, "highest_hop": 2, "migration_barrier_eV": {"r²SCAN": 1.24, "PBEsol": 1.13, "RPBE": 1.09}}}, {"defect": "Ru as an interstitial, or on a site beside an interstitial Mo atom", "not_calculated": "The learned potential put this defect's forms, and any routes that it found, over 1 eV above another's."}], "at_the_boundary": [{"defect": "Ru on a site", "searched": {"PET-MAD": {"starts": 21, "forms": 5}, "r²SCAN": {"forms": 2}}, "forms": [{"form": "A", "Ru": {"height_A": 1.24, "neighbours_A": {"Mo": [2.5, 2.62, 2.64, 2.65, 2.69, 2.76, 3.03, 3.07, 3.08, 3.11, 3.16, 3.18]}, "next_atom_beyond_those_A": 3.42, "Voronoi_volume_A3": 16.1, "from_the_nearest_Mo_site_A": 0.08, "Bader_charge_e": -0.82}, "over_the_lowest_form_eV": {"r²SCAN": 0.0}}], "lowest_form_over_the_lowest_state_of_Ru_here_eV": {"r²SCAN": 0.0, "PBEsol": 0.0, "RPBE": 0.0}}, {"defect": "Ru in place of Mo, with one Mo vacancy", "not_calculated": "The learned potential put this defect's forms, and any routes that it found, over 1 eV above another's."}, {"defect": "Ru as an interstitial, or on a site beside an interstitial Mo atom", "searched": {"PET-MAD": {"starts": 156, "forms": 48, "paths": 1024}, "r²SCAN": {"forms": 11, "paths": 9, "further_tops_looked_at": 19}}, "forms": [{"form": "A", "Ru": {"height_A": 0.0, "neighbours_A": {"Mo": [2.37, 2.37, 2.53, 2.53, 2.58, 2.58, 2.63, 2.63, 2.9]}, "next_atom_beyond_those_A": 3.71, "Voronoi_volume_A3": 13.2, "from_the_nearest_Mo_site_A": 1.9, "Bader_charge_e": -1.05}, "over_the_lowest_form_eV": {"r²SCAN": 0.0}}, {"form": "B", "Ru": {"height_A": 0.66, "neighbours_A": {"Mo": [2.37, 2.38, 2.48, 2.62, 2.62, 2.76, 2.78, 2.84, 2.99, 3.07]}, "next_atom_beyond_those_A": 3.65, "Voronoi_volume_A3": 14.5, "from_the_nearest_Mo_site_A": 1.25, "Bader_charge_e": -0.9}, "host_atoms_well_off_their_sites": 1, "over_the_lowest_form_eV": {"r²SCAN": 0.05}}], "lowest_form_over_the_lowest_state_of_Ru_here_eV": {"r²SCAN": 1.58, "PBEsol": 1.51, "RPBE": 1.44}, "main_hops": [{"hop": 1, "between_forms": ["B", "A"], "atoms_that_move_A": [["Ru", 3.07], ["Mo", 1.18]], "Ru_at_the_top": {"height_A": 0.76, "neighbours_A": {"Mo": [2.44, 2.47, 2.52, 2.53, 2.55, 2.74, 2.83]}, "next_atom_beyond_those_A": 3.13, "Voronoi_volume_A3": 15.2, "Bader_charge_e": -0.85}, "top_over_its_two_ends_eV": {"r²SCAN": [0.8, 0.85]}, "top_over_the_lowest_form_eV": {"r²SCAN": 0.85}}], "lowest_route_along_[001]": {"hops_in_a_repeat": 3, "repeat_A": {"[001]": 1.58, "[1-30]": 4.98}, "highest_hop": 1, "migration_barrier_eV": {"r²SCAN": 0.85, "PBEsol": 0.8, "RPBE": 0.8}}, "lowest_route_along_[1-30]": {"hops_in_a_repeat": 3, "repeat_A": {"[001]": 1.58, "[1-30]": 4.98}, "highest_hop": 1, "migration_barrier_eV": {"r²SCAN": 0.85, "PBEsol": 0.8, "RPBE": 0.8}}}], "result": {"in the perfect crystal": {"carried_in_r²SCAN_by": "Ru in place of Mo, with one Mo vacancy", "activation_energy_eV": {"r²SCAN": 3.93, "PBEsol": 3.76, "RPBE": 3.5}}, "along [001]": {"carried_in_r²SCAN_by": "Ru as an interstitial, or on a site beside an interstitial Mo atom", "activation_energy_eV": {"r²SCAN": 2.43, "PBEsol": 2.31, "RPBE": 2.23}}, "along [1-30]": {"carried_in_r²SCAN_by": "Ru as an interstitial, or on a site beside an interstitial Mo atom", "activation_energy_eV": {"r²SCAN": 2.43, "PBEsol": 2.31, "RPBE": 2.23}}, "segregation_energy_eV_negative_if_bound": {"r²SCAN": -0.68, "PBEsol": -0.66, "RPBE": -0.64}, "easiest_top_over_the_lowest_state_in_the_perfect_crystal_eV": {"r²SCAN": 1.75, "PBEsol": 1.65, "RPBE": 1.59}, "easiest_direction_less_the_perfect_crystal_eV": {"r²SCAN": -1.5, "PBEsol": -1.45, "RPBE": -1.26}, "agreement": "The methods agree on the sign. In r²SCAN, PBEsol and RPBE the activation energy is lower along the boundary. They span 0.24 eV, or 16% of the largest.", "with_the_segregation_energy_counted": {"about": "That difference plus the segregation energy is the change in the activation energy of the flux of Ru, while it's dilute and in equilibrium with the perfect crystal. A strongly bound one soon fills its sites, and then gains less.", "easiest_direction_less_the_perfect_crystal_eV": {"r²SCAN": -2.18, "PBEsol": -2.11, "RPBE": -1.91}, "agreement": "The methods agree on the sign. In r²SCAN, PBEsol and RPBE that flux has a lower activation energy along the boundary. They span 0.27 eV, or 12% of the largest."}, "log10_rates": {"about": "The common logarithm of (kT/h) exp(−E/kT), per second, with that activation energy as E. The prefactor is assumed, and entropies and correlation are left out, so it may be off by a few powers of ten.", "at_100_C": {"easiest direction": {"r²SCAN": -19.9, "PBEsol": -18.3, "RPBE": -17.2, "spread": 2.7}, "perfect crystal": {"r²SCAN": -40.2, "PBEsol": -37.9, "RPBE": -34.4, "spread": 5.8}}, "at_400_C": {"easiest direction": {"r²SCAN": -5.0, "PBEsol": -4.1, "RPBE": -3.5, "spread": 1.5}, "perfect crystal": {"r²SCAN": -16.3, "PBEsol": -15.0, "RPBE": -13.1, "spread": 3.2}}}}, "structures": {"of": "Ru as an interstitial, or on a site beside an interstitial Mo atom, at the boundary, relaxed in r²SCAN", "cell_A": [[7.8769, 4.9818, 0.0], [-7.8769, 4.9818, 0.0], [0.0, 0.0, 26.3914]], "boundary_at_z_A": 13.2, "symbols": "Mo Mo Mo Mo Mo Mo Mo Mo Mo Mo Mo Mo Mo Mo Mo Mo Mo Mo Mo Mo Mo Mo Mo Mo Mo Mo Mo Mo Mo Mo Mo Mo Mo Mo Mo Mo Mo Mo Mo Mo Mo Mo Mo Mo Mo Mo Mo Mo Mo Mo Mo Mo Mo Mo Mo Mo Mo Mo Mo Mo Mo Mo Mo Mo Mo Mo Mo Mo Mo Mo Mo Mo Mo Mo Mo Mo Mo Mo Mo Mo Mo Mo Mo Mo Mo Mo Mo Mo Mo Mo Mo Mo Mo Mo Mo Mo Mo Mo Mo Mo Mo Mo Mo Mo Mo Mo Mo Mo Mo Mo Mo Mo Mo Mo Mo Mo Mo Mo Mo Mo Mo Mo Mo Mo Mo Mo Mo Mo Mo Mo Ru", "lowest_form_A": [[-3.15, 9.43, 0.0], [-3.57, 6.48, 1.19], [-2.73, 6.48, 25.2], [0.0, 9.43, 0.0], [-0.42, 6.48, 1.19], [0.42, 6.48, 25.2], [1.58, 4.44, 0.0], [1.15, 1.5, 1.19], [2.0, 1.5, 25.2], [3.15, 9.43, 0.0], [2.73, 6.48, 1.19], [3.57, 6.48, 25.2], [6.3, 9.43, 0.0], [5.88, 6.48, 1.19], [6.72, 6.48, 25.2], [-1.88, 8.48, 2.1], [-1.9, 5.47, 3.1], [-3.46, 7.48, 4.09], [-1.88, 9.46, 5.07], [-1.87, 6.47, 6.06], [-3.44, 8.47, 7.05], [-3.43, 5.48, 8.06], [-1.84, 7.46, 9.03], [-0.27, 9.46, 10.04], [-3.39, 6.43, 11.04], [-1.89, 8.46, 11.96], [-1.61, 5.56, 13.2], [-1.19, 8.43, 14.41], [-2.88, 6.47, 15.35], [-2.86, 9.48, 16.35], [-1.29, 7.48, 17.36], [-2.88, 5.49, 18.35], [-2.86, 8.48, 19.33], [-1.28, 6.48, 20.33], [-1.27, 9.46, 21.32], [-2.84, 7.48, 22.3], [-4.4, 5.47, 23.3], [-1.27, 8.48, 24.29], [1.27, 8.48, 2.1], [1.25, 5.47, 3.1], [-0.31, 7.48, 4.1], [1.27, 9.46, 5.07], [1.28, 6.47, 6.07], [-0.29, 8.47, 7.07], [-0.28, 5.48, 8.07], [1.3, 7.46, 9.05], [2.87, 9.46, 10.04], [-0.26, 6.45, 11.07], [1.2, 8.45, 11.98], [1.58, 5.44, 13.19], [1.95, 8.45, 14.41], [0.29, 6.48, 15.33], [0.28, 9.47, 16.35], [1.86, 7.47, 17.34], [0.29, 5.49, 18.34], [0.29, 8.47, 19.32], [1.87, 6.48, 20.33], [1.88, 9.46, 21.32], [0.31, 7.48, 22.3], [-1.25, 5.47, 23.3], [1.88, 8.48, 24.3], [2.84, 3.5, 2.1], [2.83, 0.49, 3.09], [1.27, 2.5, 4.1], [2.85, 4.48, 5.07], [2.86, 1.49, 6.06], [1.28, 3.49, 7.07], [1.3, 0.49, 8.03], [2.88, 2.49, 9.01], [4.51, 4.53, 9.95], [1.3, 1.44, 10.93], [3.12, 3.62, 11.75], [3.2, 0.47, 13.18], [3.63, 3.52, 14.42], [1.85, 1.44, 15.46], [1.86, 4.49, 16.34], [3.43, 2.5, 17.35], [1.86, 0.5, 18.36], [1.87, 3.5, 19.32], [3.44, 1.5, 20.33], [3.45, 4.49, 21.32], [1.88, 2.5, 22.3], [0.32, 0.49, 23.3], [3.46, 3.5, 24.3], [4.42, 8.48, 2.1], [4.4, 5.47, 3.09], [2.84, 7.48, 4.1], [4.43, 9.46, 5.08], [4.43, 6.48, 6.06], [2.86, 8.47, 7.07], [2.86, 5.49, 8.05], [4.44, 7.48, 9.03], [6.01, 9.47, 10.04], [2.86, 6.47, 11.06], [4.35, 8.43, 11.98], [4.76, 5.57, 13.19], [5.04, 8.45, 14.44], [3.42, 6.45, 15.32], [3.42, 9.46, 16.36], [4.99, 7.46, 17.36], [3.43, 5.48, 18.32], [3.44, 8.47, 19.32], [5.02, 6.47, 20.33], [5.03, 9.46, 21.32], [3.46, 7.48, 22.3], [1.9, 5.47, 23.3], [5.03, 8.48, 24.3], [7.57, 8.48, 2.1], [7.56, 5.47, 3.09], [6.0, 7.48, 4.1], [7.58, 9.47, 5.08], [7.59, 6.48, 6.06], [6.01, 8.48, 7.06], [6.03, 5.49, 8.04], [7.6, 7.48, 9.04], [9.17, 9.47, 10.05], [6.04, 6.47, 11.04], [7.4, 8.49, 11.97], [7.83, 5.45, 13.21], [7.92, 8.6, 14.64], [6.54, 6.44, 15.35], [6.52, 9.52, 16.44], [8.15, 7.47, 17.38], [6.58, 5.49, 18.34], [6.58, 8.47, 19.35], [8.17, 6.47, 20.33], [8.18, 9.46, 21.32], [6.61, 7.48, 22.3], [5.05, 5.47, 23.3], [8.18, 8.48, 24.3], [1.58, 2.54, 13.19]], "top_of_the_easiest_route_A": [[-3.15, 9.43, 0.0], [-3.57, 6.48, 1.19], [-2.73, 6.48, 25.2], [0.0, 9.43, 0.0], [-0.42, 6.48, 1.19], [0.42, 6.48, 25.2], [1.58, 4.44, 0.0], [1.15, 1.5, 1.19], [2.0, 1.5, 25.2], [3.15, 9.43, 0.0], [2.73, 6.48, 1.19], [3.57, 6.48, 25.2], [6.3, 9.43, 0.0], [5.88, 6.48, 1.19], [6.72, 6.48, 25.2], [-1.88, 8.44, 2.1], [-1.89, 5.41, 3.09], [-3.44, 7.39, 4.1], [-1.85, 9.35, 5.08], [-1.84, 6.34, 6.06], [-3.41, 8.31, 7.08], [-3.4, 5.29, 8.02], [-1.86, 7.27, 9.05], [-0.27, 9.17, 10.07], [-3.38, 6.08, 11.01], [-2.33, 8.1, 12.22], [-1.41, 5.77, 13.34], [-1.31, 8.78, 14.44], [-2.89, 6.76, 15.39], [-2.94, 9.73, 16.38], [-1.34, 7.69, 17.37], [-2.9, 5.68, 18.35], [-2.9, 8.64, 19.34], [-1.32, 6.62, 20.34], [-1.3, 9.58, 21.32], [-2.86, 7.57, 22.3], [-4.42, 5.54, 23.3], [-1.29, 8.52, 24.3], [1.27, 8.44, 2.09], [1.26, 5.41, 3.09], [-0.29, 7.39, 4.1], [1.3, 9.35, 5.07], [1.32, 6.34, 6.07], [-0.26, 8.3, 7.07], [-0.24, 5.3, 8.02], [1.34, 7.28, 9.07], [2.94, 9.17, 9.96], [-0.3, 6.18, 10.96], [0.5, 8.04, 12.36], [1.67, 5.77, 13.27], [1.75, 8.81, 14.59], [0.22, 6.72, 15.34], [0.2, 9.72, 16.4], [1.81, 7.68, 17.39], [0.24, 5.67, 18.34], [0.25, 8.64, 19.34], [1.83, 6.62, 20.34], [1.85, 9.58, 21.33], [0.29, 7.57, 22.31], [-1.27, 5.54, 23.3], [1.86, 8.52, 24.3], [2.84, 3.46, 2.1], [2.84, 0.42, 3.09], [1.29, 2.41, 4.1], [2.88, 4.37, 5.08], [2.89, 1.35, 6.08], [1.33, 3.32, 7.06], [1.33, 0.3, 8.05], [2.91, 2.27, 9.08], [4.47, 4.26, 10.09], [1.43, 1.08, 11.07], [2.68, 3.23, 12.09], [3.41, 1.01, 13.43], [3.44, 3.78, 14.45], [1.79, 1.78, 15.38], [1.78, 4.73, 16.37], [3.39, 2.71, 17.37], [1.82, 0.7, 18.36], [1.83, 3.66, 19.34], [3.41, 1.64, 20.34], [3.42, 4.6, 21.32], [1.86, 2.59, 22.3], [0.31, 0.56, 23.3], [3.44, 3.54, 24.3], [4.42, 8.44, 2.09], [4.42, 5.4, 3.09], [2.86, 7.39, 4.09], [4.45, 9.35, 5.06], [4.46, 6.33, 6.08], [2.9, 8.3, 7.04], [2.92, 5.3, 8.06], [4.54, 7.25, 9.06], [6.14, 9.23, 9.9], [3.01, 6.31, 11.04], [5.31, 8.19, 12.08], [4.69, 5.79, 13.29], [4.86, 8.76, 14.52], [3.32, 6.72, 15.37], [3.37, 9.73, 16.41], [4.96, 7.68, 17.38], [3.39, 5.67, 18.34], [3.41, 8.64, 19.34], [4.99, 6.61, 20.34], [5.0, 9.58, 21.32], [3.44, 7.57, 22.3], [1.88, 5.54, 23.3], [5.01, 8.52, 24.3], [7.57, 8.44, 2.09], [7.57, 5.4, 3.09], [6.02, 7.38, 4.09], [7.6, 9.35, 5.07], [7.62, 6.33, 6.07], [6.05, 8.3, 7.03], [6.07, 5.28, 8.07], [7.7, 7.23, 9.04], [9.28, 9.3, 9.97], [6.23, 6.12, 11.02], [7.88, 8.36, 11.9], [7.96, 5.91, 13.37], [8.12, 8.71, 14.4], [6.47, 6.75, 15.34], [6.53, 9.71, 16.38], [8.1, 7.68, 17.36], [6.54, 5.69, 18.35], [6.56, 8.64, 19.34], [8.14, 6.62, 20.34], [8.15, 9.58, 21.32], [6.59, 7.57, 22.31], [5.03, 5.54, 23.3], [8.16, 8.52, 24.3], [2.94, -1.3, 12.43]]}, "notes_on_the_results": {"doubts": ["For Ru as an interstitial, or on a site beside an interstitial Mo atom, at the boundary: at its highest point in either direction the two sides have sheared by 0.6 Å, which one defect couldn't do to a wide boundary, so that barrier may depend on the cell's width."]}, "run_times": ["search for forms and paths on the learned potential PET-MAD, 19 runs (127 to 131 atoms): 2 to 1,276 s each on 8 vCPUs (AMD EPYC, Intel Xeon).", "search for forms and paths on the learned potential PET-MAD, 2 runs (129 to 131 atoms): 1,167 to 3,218 s each on 16 vCPUs (Intel Xeon).", "force constants on the learned potential PET-MAD, from which DFT's optimiser starts, 9 runs (130 to 131 atoms): 28 to 149 s each on 8 vCPUs (AMD EPYC, Intel Xeon).", "r²SCAN relaxations of forms, paths and saddles in the DFT code, 13 runs (130 to 131 atoms): 11 to 184 s each on one H100.", "r²SCAN single point, with a search for lower electronic states, in the DFT code, 9 runs (127 to 131 atoms): 34 to 49 s each on one H100.", "PBEsol stresses of the perfect crystal, for its lattice, in the DFT code (1 atoms): 5 s on 16 vCPUs (AMD EPYC).", "PBEsol single point, with a search for lower electronic states, in the DFT code, 8 runs (127 to 131 atoms): 21 to 32 s each on one H100.", "RPBE stresses of the perfect crystal, for its lattice, in the DFT code (1 atoms): 4 s on 16 vCPUs (AMD EPYC).", "RPBE single point, with a search for lower electronic states, in the DFT code, 8 runs (127 to 131 atoms): 18 to 30 s each on one H100.", "r²SCAN single point, with a search for lower electronic states, in the DFT code, 2 runs (128 to 130 atoms): 265 to 606 s each on 16 vCPUs (AMD EPYC).", "r²SCAN relaxations of forms, paths and saddles in the DFT code, 6 runs (127 to 128 atoms): 231 to 1,369 s each on 8 vCPUs (AMD EPYC 9755).", "PBEsol single point, with a search for lower electronic states, in the DFT code (128 atoms): 26 s on one H200.", "RPBE single point, with a search for lower electronic states, in the DFT code (128 atoms): 15 s on one H200."]}